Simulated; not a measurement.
{"material": "Fm-3m MgSe(100) on P6₃/mmc WSe₂(0001)", "family": "junctions of semiconductors and insulators", "design": {"substrate": "WSe2", "film": "MgSe", "fit": 1}, "method": "One abrupt interface between two stoichiometric slabs in vacuum, at 0 K, with the film strained to the substrate. Indices are on the axes of each space group's standard setting. Each crystal was relaxed beforehand in r²SCAN+rVV10 in VASP. The learned potential PET-MAD ranked its faces and endings, and with D3 chose the arrangement, and but for magnetic metals and some other magnets set the film's thinning and inner displacements and each slab's far face, which DFT holds as they are. r²SCAN+rVV10 in our DFT code (PAW, 480 eV, dipole correction) relaxed up to 6 Å on each side of the interface, and the same atoms of each slab alone, for up to three pairs of endings. The values are those of the pair with the highest work of separation less the cost of its two cuts, which is the potential's less what the bare slabs gain in DFT. Band edges are those of the unstrained bulk crystals in HSE06, plus any spin–orbit shift from r²SCAN in VASP, lined up by the atoms' potentials in each slab's middle, and followed to the interface along any field there.", "check_against_measurements": {"summary": "The valence offsets were compared with published measurements on 103 pairs, whatever face was measured, and the conduction offsets on 40, many of them derived from measured gaps. They were 0.91 and 0.93 eV off (root mean square). Half of the valence offsets were within 0.38 eV, but 19 missed by over 1 eV, and the worst by 3.9 eV. Sorted afterwards, those with a face that is said to be made neutral by a partly filled plane, or with a warning of a field, did no better than predicting no change, and those with a gap of over 6 eV were about 1.2 eV off. The work and the dipole are unchecked. About a fifth of the library was added after this comparison: most of its magnets, ordered alloys and semimetals, every crystal of over 24 atoms, and those with Pr, Nd or a noble gas.", "properties": {"valence offset": {"bar": "missed, with a mean error in a change of 0.92 eV, against a bar of 0.35 and 1.76 for predicting no change", "least_change_taken_as_resolved": "0.95 eV"}, "conduction offset": {"bar": "missed, with a mean error in a change of 0.70 eV, against a bar of 0.35 and 1.42 for predicting no change", "least_change_taken_as_resolved": "0.95 eV"}}}, "known_limit": "Our DFT code often warns that a k-mesh, which is shifted off Γ, lacks the crystal's symmetry. For 107 bulk crystals with that warning, the HSE06 gaps were within 0.1 eV of VASP's. Its effect on the slabs is untested.", "warnings": ["Nothing tests how far the two crystals would react in time, or whether this interface could be grown. Other faces, endings or oxygen contents can give very different values."], "substrate": {"formula": "WSe2", "space_group": "P6_3/mmc", "lattice_lengths_A": [3.299, 3.299, 13.083], "face": "(0001)", "cells_in_the_ending": 1, "outer_planes_before_relaxing": "Se, W at 1.7 Å", "on_the_relaxed_bare_face": "each element's outermost atom lies at a depth of 0.0 Å for Se and 1.7 Å for W", "hse06_gap_eV": 1.42, "r2scan_rvv10_gap_without_spin_orbit_coupling_eV": 1.12, "spin_orbit_coupling_included": true, "bare_ionisation_energy_eV": 5.12, "bare_electron_affinity_eV": 3.7}, "film": {"formula": "MgSe", "space_group": "Fm-3m", "lattice_lengths_A": [5.451, 5.451, 5.451], "face": "(100)", "cells_in_the_ending": 1, "outer_planes_before_relaxing": "MgSe, MgSe at 2.7 Å", "on_the_relaxed_bare_face": "each element's outermost atom lies at a depth of 0.0 Å for Se and 0.2 Å for Mg", "note": "The lattice lengths are the unstrained crystal's, and the bare levels the strained film's.", "hse06_gap_eV": 2.54, "r2scan_rvv10_gap_without_spin_orbit_coupling_eV": 2.47, "spin_orbit_coupling_included": true, "bare_ionisation_energy_eV": 5.38, "bare_electron_affinity_eV": 2.84}, "fit": "3 cells of MgSe(100) on 5 of WSe₂(0001), with [001] along [1-100], in 47.1 Å² and 102 atoms; the film is strained by +4.8% and +0.9% in the plane and −1.3% along its normal", "values": {"valence_offset_eV": -0.4, "conduction_offset_eV": 0.73, "work_of_separation_J_per_m2": 0.3, "shortest_distance_across_A": 3.64, "interface_dipole_eV": -0.13, "alignment": "straddling (type I), with the lower conduction edge in WSe₂ and the higher valence edge in WSe₂"}, "standard_errors": {}, "definitions": {"valence_offset_eV": "The film's valence edge less the substrate's.", "conduction_offset_eV": "The film's conduction edge less the substrate's.", "work_of_separation_J_per_m2": "The energy to part the interface into two relaxed slabs, with the film still strained.", "shortest_distance_across_A": "The shortest distance between an atom of the substrate and one of the film.", "interface_dipole_eV": "How far joining raises the film's levels against the substrate's, from where a common vacuum level puts them."}, "search": ["the learned potential PET-MAD, with D3's dispersion, relaxed 32 placings, and has a work of separation of 0.38 J/m² for this one", "WSe₂ ends, before relaxing and in one cell of its face, in Se, W at 1.7 Å", "MgSe ends, before relaxing and in one cell of its face, in MgSe, MgSe at 2.7 Å"], "other_endings": [], "bonding": "shortest distance across 3.64 Å (Se–Se, the film's atom first); contacts within 1.17 times their covalent radii and 0.7 Å of both atoms' shortest: none", "structure": {"cell_A": [[0.0, 5.715, 0.0], [-8.248, -2.857, 0.0], [0.0, 0.0, 56.0]], "symbols": "Se W Se Se W Se Se W Se Se W Se Se W Se Se W Se Se W Se Se W Se Se W Se Se W Se Se W Se Se W Se Se W Se Se W Se Se W Se Se W Se Se W Se Se W Se Se W Se Se W Se Mg Se Mg Se Mg Se Mg Se Mg Se Mg Se Mg Se Mg Se Mg Se Mg Se Mg Se Mg Se Mg Se Mg Se Mg Se Mg Se Mg Se Mg Se Mg Se Mg Se Mg Se", "substrate_atoms": 60, "positions_from_the_learned_potential_A": [[-4.94, 0.95, 6.6], [-6.59, 1.9, 8.26], [-4.95, 0.95, 9.92], [-6.6, 1.9, 13.24], [-4.95, 0.95, 14.91], [-6.6, 1.9, 16.57], [-4.95, 0.95, 19.78], [-6.6, 1.9, 21.45], [-4.95, 0.95, 23.12], [-6.6, 1.89, 26.42], [-4.95, 0.94, 28.08], [-6.59, 1.89, 29.74], [-1.64, 0.95, 6.6], [-3.3, 1.9, 8.26], [-1.65, 0.95, 9.92], [-3.3, 1.9, 13.24], [-1.65, 0.95, 14.91], [-3.3, 1.9, 16.57], [-1.65, 0.95, 19.78], [-3.3, 1.9, 21.45], [-1.65, 0.95, 23.12], [-3.29, 1.9, 26.42], [-1.65, 0.95, 28.09], [-3.31, 1.9, 29.75], [-3.29, 3.8, 6.6], [-4.95, -0.96, 8.26], [-3.3, 3.8, 9.92], [-4.95, -0.95, 13.24], [-3.3, 3.81, 14.91], [-4.95, -0.95, 16.57], [-3.3, 3.81, 19.78], [-4.95, -0.95, 21.45], [-3.3, 3.81, 23.12], [-4.94, -0.97, 26.42], [-3.3, 3.8, 28.09], [-4.95, -0.97, 29.74], [-6.59, -1.91, 6.6], [-8.24, -0.96, 8.26], [-6.59, -1.91, 9.92], [-8.25, -0.95, 13.24], [-6.6, -1.9, 14.91], [-8.25, -0.95, 16.57], [-6.6, -1.9, 19.78], [-8.25, -0.95, 21.45], [-6.6, -1.9, 23.12], [-8.25, -0.95, 26.43], [-6.6, -1.92, 28.08], [-8.24, -0.95, 29.75], [-8.24, 0.95, 6.6], [-1.65, 4.76, 8.26], [-8.24, 0.95, 9.92], [-1.65, 4.76, 13.24], [-0.0, 3.81, 14.91], [-1.65, 4.76, 16.57], [-0.0, 3.81, 19.78], [-1.65, 4.76, 21.45], [-0.0, 3.81, 23.12], [-1.65, 4.76, 26.43], [-8.25, 0.95, 28.09], [-1.65, 4.77, 29.76], [-4.67, 3.06, 49.2], [-7.42, 3.04, 49.4], [-7.42, 3.05, 46.7], [-4.67, 3.04, 46.6], [-4.67, 3.05, 43.95], [-7.42, 3.05, 43.95], [-7.42, 3.05, 41.26], [-4.67, 3.05, 41.26], [-4.67, 3.05, 38.57], [-7.42, 3.05, 38.57], [-7.43, 3.05, 35.84], [-4.67, 3.05, 35.91], [-7.43, 0.16, 33.31], [-7.42, 3.04, 33.15], [-1.92, 0.2, 49.2], [-4.67, 0.19, 49.4], [-4.67, 0.2, 46.7], [-1.92, 0.18, 46.6], [-1.92, 0.19, 43.95], [-4.67, 0.19, 43.95], [-4.67, 0.19, 41.26], [-1.92, 0.19, 41.26], [-1.92, 0.19, 38.57], [-4.67, 0.19, 38.57], [-4.67, 0.2, 35.85], [-1.92, 0.18, 35.91], [-4.67, 3.0, 33.32], [-4.67, 0.2, 33.16], [-7.42, 0.2, 49.2], [-1.92, 3.04, 49.4], [-1.92, 3.05, 46.7], [-7.42, 0.18, 46.6], [-7.42, 0.19, 43.95], [-1.92, 3.05, 43.95], [-1.92, 3.05, 41.26], [-7.42, 0.19, 41.26], [-7.42, 0.19, 38.57], [-1.92, 3.05, 38.57], [-1.92, 3.05, 35.84], [-7.42, 0.19, 35.91], [-1.92, 0.13, 33.3], [-1.92, 3.03, 33.14]], "relaxed_positions_A": [[-4.94, 0.95, 6.6], [-6.59, 1.9, 8.26], [-4.95, 0.95, 9.92], [-6.6, 1.9, 13.24], [-4.95, 0.95, 14.91], [-6.6, 1.9, 16.57], [-4.95, 0.95, 19.78], [-6.6, 1.9, 21.45], [-4.95, 0.95, 23.12], [-6.6, 1.89, 26.39], [-4.95, 0.94, 28.05], [-6.59, 1.89, 29.72], [-1.64, 0.95, 6.6], [-3.3, 1.9, 8.26], [-1.65, 0.95, 9.92], [-3.3, 1.9, 13.24], [-1.65, 0.95, 14.91], [-3.3, 1.9, 16.57], [-1.65, 0.95, 19.78], [-3.3, 1.9, 21.45], [-1.65, 0.95, 23.12], [-3.3, 1.89, 26.39], [-1.65, 0.95, 28.06], [-3.31, 1.89, 29.73], [-3.29, 3.8, 6.6], [-4.95, -0.96, 8.26], [-3.3, 3.8, 9.92], [-4.95, -0.95, 13.24], [-3.3, 3.81, 14.91], [-4.95, -0.95, 16.57], [-3.3, 3.81, 19.78], [-4.95, -0.95, 21.45], [-3.3, 3.81, 23.12], [-4.95, -0.97, 26.39], [-3.3, 3.8, 28.06], [-4.95, -0.97, 29.72], [-6.59, -1.91, 6.6], [-8.24, -0.96, 8.26], [-6.59, -1.91, 9.92], [-8.25, -0.95, 13.24], [-6.6, -1.9, 14.91], [-8.25, -0.95, 16.57], [-6.6, -1.9, 19.78], [-8.25, -0.95, 21.45], [-6.6, -1.9, 23.12], [-8.25, -0.96, 26.4], [-6.6, -1.92, 28.06], [-8.24, -0.96, 29.73], [-8.24, 0.95, 6.6], [-1.65, 4.76, 8.26], [-8.24, 0.95, 9.92], [-1.65, 4.76, 13.24], [0.0, 3.81, 14.91], [-1.65, 4.76, 16.57], [0.0, 3.81, 19.78], [-1.65, 4.76, 21.45], [0.0, 3.81, 23.12], [-1.65, 4.76, 26.4], [-8.24, 0.95, 28.06], [-1.65, 4.76, 29.73], [-4.67, 3.06, 49.22], [-7.42, 3.05, 49.42], [-7.42, 3.06, 46.71], [-4.67, 3.05, 46.62], [-4.67, 3.05, 43.97], [-7.42, 3.05, 43.97], [-7.42, 3.05, 41.28], [-4.67, 3.05, 41.28], [-4.67, 3.05, 38.59], [-7.42, 3.05, 38.59], [-7.42, 3.05, 35.85], [-4.67, 3.06, 35.93], [-7.43, 0.16, 33.33], [-7.42, 3.05, 33.14], [-1.92, 0.2, 49.22], [-4.67, 0.19, 49.42], [-4.67, 0.2, 46.71], [-1.92, 0.19, 46.62], [-1.92, 0.19, 43.97], [-4.67, 0.19, 43.97], [-4.67, 0.19, 41.28], [-1.92, 0.19, 41.28], [-1.92, 0.19, 38.59], [-4.67, 0.19, 38.59], [-4.67, 0.2, 35.86], [-1.92, 0.19, 35.92], [-4.67, 3.01, 33.34], [-4.67, 0.21, 33.15], [-7.42, 0.2, 49.22], [-1.92, 3.05, 49.42], [-1.92, 3.06, 46.71], [-7.42, 0.19, 46.62], [-7.42, 0.19, 43.97], [-1.92, 3.05, 43.97], [-1.92, 3.05, 41.28], [-7.42, 0.19, 41.28], [-7.42, 0.19, 38.59], [-1.92, 3.05, 38.59], [-1.92, 3.04, 35.85], [-7.42, 0.2, 35.92], [-1.92, 0.15, 33.33], [-1.92, 3.04, 33.14]], "largest_force_eV_per_A": 0.02}, "run_times": ["structure search with the learned potential PET-MAD and D3 (102 atoms): 149 s on 16 vCPUs (AMD EPYC).", "r²SCAN+rVV10 potentials and edges of a bulk crystal in our DFT code, 2 runs (2 to 6 atoms): 5 to 6 s each on 16 vCPUs (AMD EPYC).", "HSE06 band edges of a bulk crystal in our DFT code, 2 runs (2 to 6 atoms): 6 to 15 s each on 16 vCPUs (AMD EPYC).", "r²SCAN+rVV10 relaxation of a slab in our DFT code, 3 runs (42 to 102 atoms): 27 to 169 s each on 16 vCPUs (AMD EPYC).", "r²SCAN+rVV10 single point of a slab in our DFT code, 3 runs (42 to 102 atoms): 25 to 215 s each on 16 vCPUs (AMD EPYC)."]}